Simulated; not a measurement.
{"property": "how strain changes a point defect's energies", "host": "zinc-blende GaAs", "formula": "GaAs", "defect": "Pt on a site of Ga", "symbol": "Pt_Ga", "method": "Plane-wave PAW DFT, in a supercell of 256 sites with one k-point away from Γ, Gaussian smearing of 0.01 eV and no symmetry, at 0 K and without vibrations, dispersion or spin–orbit coupling. Each charge starts from its own lowest site, structure and spin, which a search of many sites, rebonded shapes and random moves had found in r²SCAN and HSE06, without strain. Other low shapes or spins were tried again here, and any that came lower was taken. HSE06 relaxed the atoms to 0.005 eV/Å without strain, and to 0.01 at each strain of the series. DD-r²SCAN and r²SCAN each moved the atoms again, without strain. Each method has its own lattice and elastic constants, and its cutoff's middle is 390 eV in HSE06, 570 eV in DD-r²SCAN and 570 eV in r²SCAN. DD-r²SCAN is a dielectric-dependent global hybrid on r²SCAN, whose 8.6% of exact exchange is the inverse of r²SCAN's optical permittivity. G₀W₀ gives only the slope of the host's gap, on r²SCAN's orbitals and lattice and among 6×6×6 k-points, and warned that its gap or screening isn't converged. Each relaxed cell was searched for lower electronic states, with an open shell's net spin held. A strained one starts from the unstrained structure and magnetic order, so another form may come lower under strain. Dipoles come from the stress less the perfect supercell's, averaged over the defect's own symmetry. Charged formation energies have Kumagai and Oba's correction, with r²SCAN's static permittivity and its slope in the strain. Their dipoles take the band edge's own slope, in place of the program's estimated offset.", "known_error": "Against measurements, and as a share of their mean size, HSE06 missed the volumes of 12 dopants in Si, Ge, GaAs and diamond by 20% on average, the pressure shifts of 16 levels in Si, Ge, GaAs and InP by 19%, and the traceless dipoles of 6 defects in Si and diamond by 26%, with every clear sign right. Most of those levels' shifts are largely the band's own. No other host was checked, and so no oxide or nitride.", "definitions": "Strain and stress are positive in tension. The conventional cell's a lies along x and its b in the plane of x and y, and tensors are listed as xx, yy, zz, yz, xz and xy. The elastic dipole is minus the formation energy's slope in the strain, with the atoms' chemical potentials fixed. The relaxation volume is that energy's slope in the pressure, where 1 Å³ is 6.24 meV/GPa. It's the crystal's change of volume at a fixed number of sites. An atom's listed neighbours are only its nearest, and may leave out bonds that are over about a tenth longer. A charged defect's values depend on where its electrons go, and have the Fermi level tied to the valence band's top unless they name the conduction band. Where a strain splits either edge, dipoles and slopes take its mean, while the series takes the highest valence state and the lowest conduction one. Under biaxial strain the crystal is a film on the named plane with a free face, and under uniaxial stress a bar along the named direction with free sides, both by linear elasticity. Slopes are for the printed orientation under each equivalent plane or direction. The series takes at each sign the one that lowers the energy most, as if the defect could turn. Each charge is oriented and turned by itself, so the difference of two charges' printed slopes needn't be a level's.", "notes": ["At the charge +1: Another spin lay close in the search, so the spin is uncertain.", "At the charge 0: Another spin lay close in the search, so the spin is uncertain.", "At the charge -1: Another spin lay close in the search, so the spin is uncertain.", "By the search it can also take the charge -2, at which it wasn't strained.", "At a uniaxial strain of +1% in HSE06, the charge +1 may have changed its form, as an atom moved 0.20 Å and its energy is 19 meV lower than the stresses account for."], "host_crystal": {"space_group": "F-43m", "a_b_c_Å": {"HSE06": [5.684, 5.684, 5.684], "DD-r²SCAN": [5.658, 5.658, 5.658], "r²SCAN": [5.668, 5.668, 5.668]}, "volume_per_atom_Å3": {"HSE06": 22.95, "DD-r²SCAN": 22.64, "r²SCAN": 22.76}, "bulk_modulus_GPa": {"HSE06": 72, "DD-r²SCAN": 75, "r²SCAN": 72}, "elastic_constants_in_HSE06_GPa": {"C11": 117, "C12": 50, "C44": 60}, "band_gap_eV": {"HSE06": 1.28, "DD-r²SCAN": 1.4, "r²SCAN": 0.96}, "gap_under_pressure_meV_per_GPa": {"HSE06": 117.0, "DD-r²SCAN": 113.3, "r²SCAN": 110.7, "G₀W₀": 123.9}, "dipole_to_add_per_unit_charge_for_the_conduction_band_in_HSE06_eV": [8.4, 8.4, 8.4, 0.0, 0.0, 0.0]}, "states": [{"charge": 1, "net_spin_μB": 0, "structure_in_HSE06": {"point_group_within_0.04_Å": "-42m", "in_words": "One Pt has 4 As at 2.42 Å, and lies on a site of Ga, which in the perfect crystal has 4 neighbours at a mean 2.46 Å.", "nearest_atoms_Å": ["Pt 0.00 0.00 0.00", "As -1.33 -1.52 -1.33", "As 1.34 1.52 -1.33", "As 1.34 -1.52 1.33", "As -1.33 1.52 1.34"]}, "Bader_charges_and_volumes_in_HSE06": "Pt -0.41 e and 25.9 Å³; the perfect host's As -0.82 e and 29.4 Å³; the perfect host's Ga +0.82 e and 16.5 Å³", "elastic_dipole_eV": {"HSE06": [-3.7, 6.2, -3.7, 0.0, 0.0, 0.0], "DD-r²SCAN": [-3.5, 6.4, -3.5, 0.0, 0.0, 0.0], "r²SCAN": [-3.2, 6.1, -3.2, 0.0, 0.0, 0.0]}, "relaxation_volume_Å3": {"HSE06": -0.9, "DD-r²SCAN": -0.4, "r²SCAN": -0.3}, "relaxation_volume_with_the_Fermi_level_at_the_conduction_band_Å3": {"HSE06": 17.8, "DD-r²SCAN": 17.7, "r²SCAN": 17.5}, "slopes_of_the_formation_energy": {"meV_per_%_of_biaxial_strain": {"(0 0 1), (1 0 0)": {"HSE06": -57, "DD-r²SCAN": -59, "r²SCAN": -57}, "(0 1 0)": {"HSE06": 128, "DD-r²SCAN": 125, "r²SCAN": 117}}, "meV_per_%_of_strain_under_uniaxial_stress": {"[1 1 0], [1 -1 0], [0 1 1], [0 1 -1]": {"HSE06": -28, "DD-r²SCAN": -29, "r²SCAN": -28}, "[1 0 -1], [1 0 1]": {"HSE06": 63, "DD-r²SCAN": 61, "r²SCAN": 58}}}}, {"charge": 0, "net_spin_μB": 3, "structure_in_HSE06": {"point_group_within_0.04_Å": "-43m", "in_words": "One Pt has 4 As at 2.44 Å, and lies on a site of Ga, which in the perfect crystal has 4 neighbours at a mean 2.46 Å. The largest moments, in μB, are 0.96 on Pt, 0.24 on As, 0.24 on As and 0.24 on As.", "nearest_atoms_Å": ["Pt 0.00 0.00 0.00", "As -1.41 -1.41 -1.41", "As 1.41 1.41 -1.41", "As 1.41 -1.41 1.41", "As -1.41 1.41 1.41"]}, "Bader_charges_and_volumes_in_HSE06": "Pt -0.36 e and 26.2 Å³", "elastic_dipole_eV": {"HSE06": [-0.1, -0.1, -0.1, 0.0, 0.0, 0.0], "DD-r²SCAN": [0.1, 0.1, 0.1, 0.0, 0.0, 0.0], "r²SCAN": [0.1, 0.1, 0.1, 0.0, 0.0, 0.0]}, "relaxation_volume_Å3": {"HSE06": -0.3, "DD-r²SCAN": 0.1, "r²SCAN": 0.2}, "slopes_of_the_formation_energy": {"meV_per_%_of_biaxial_strain": {"(0 0 1), (0 1 0), (1 0 0)": {"HSE06": 1, "DD-r²SCAN": -1, "r²SCAN": -1}}, "meV_per_%_of_strain_under_uniaxial_stress": {"[1 1 0], [1 -1 0], [1 0 -1], [0 1 1], [0 1 -1], [1 0 1]": {"HSE06": 1, "DD-r²SCAN": 0, "r²SCAN": 0}}}}, {"charge": -1, "net_spin_μB": 2, "structure_in_HSE06": {"point_group_within_0.04_Å": "mm2", "in_words": "One Pt has 4 As at 2.42 to 2.46 Å, and lies 0.17 Å from a site of Ga, which in the perfect crystal has 4 neighbours at a mean 2.46 Å. The largest moments, in μB, are 0.75 on Pt, 0.19 on As, 0.19 on As and 0.10 on As.", "nearest_atoms_Å": ["Pt 0.00 0.00 0.00", "As 1.18 1.50 -1.49", "As 1.18 -1.50 1.50", "As -1.53 -1.36 -1.36", "As -1.53 1.36 1.36"]}, "Bader_charges_and_volumes_in_HSE06": "Pt -0.40 e and 26.2 Å³", "elastic_dipole_eV": {"HSE06": [-2.4, 0.8, 0.8, -3.8, 0.0, 0.0], "DD-r²SCAN": [-2.2, 1.0, 1.0, -3.9, 0.0, 0.0], "r²SCAN": [-2.0, 1.0, 1.0, -3.7, 0.0, 0.0]}, "relaxation_volume_Å3": {"HSE06": -0.6, "DD-r²SCAN": -0.2, "r²SCAN": 0.0}, "relaxation_volume_with_the_Fermi_level_at_the_conduction_band_Å3": {"HSE06": -19.3, "DD-r²SCAN": -18.3, "r²SCAN": -17.7}, "slopes_of_the_formation_energy": {"meV_per_%_of_biaxial_strain": {"(0 0 1), (0 1 0)": {"HSE06": 22, "DD-r²SCAN": 21, "r²SCAN": 19}, "(1 0 0)": {"HSE06": -36, "DD-r²SCAN": -39, "r²SCAN": -38}}, "meV_per_%_of_strain_under_uniaxial_stress": {"[1 1 0], [1 -1 0], [1 0 -1], [1 0 1]": {"HSE06": 11, "DD-r²SCAN": 10, "r²SCAN": 9}, "[0 1 1]": {"HSE06": 21, "DD-r²SCAN": 20, "r²SCAN": 19}, "[0 1 -1]": {"HSE06": -57, "DD-r²SCAN": -58, "r²SCAN": -57}}}}], "levels": [{"transition": "(+1/0)", "above_the_valence_band_eV": {"HSE06": 0.2, "DD-r²SCAN": 0.18, "r²SCAN": 0.11}, "growth_of_its_distance_from_the_valence_band_meV_per_GPa": {"HSE06": 4, "DD-r²SCAN": 3, "r²SCAN": 3}, "growth_of_its_distance_from_the_conduction_band_meV_per_GPa": {"HSE06": 113, "DD-r²SCAN": 110, "r²SCAN": 108}}, {"transition": "(0/-1)", "above_the_valence_band_eV": {"HSE06": 0.7, "DD-r²SCAN": 0.74, "r²SCAN": 0.59}, "growth_of_its_distance_from_the_valence_band_meV_per_GPa": {"HSE06": -2, "DD-r²SCAN": -2, "r²SCAN": -1}, "growth_of_its_distance_from_the_conduction_band_meV_per_GPa": {"HSE06": 119, "DD-r²SCAN": 115, "r²SCAN": 111}}], "agreement_of_the_methods": "Each of the defect's volumes and slopes has 3 methods. Of the 14 that aren't close to zero, they agree on every sign, and their range is a median 7% of the largest size.", "series_in_HSE06": {"hydrostatic_pressure": {"volume_change_%": [-1.5, 0.0, 1.5], "pressure_GPa": [1.12, 0.0, -1.04], "band_gap_eV": [1.413, 1.285, 1.158], "charge_+1": {"change_in_formation_energy_meV": [-7, 0, 7], "the_same_at_the_conduction_band_meV": [121, 0, -120], "mean_distance_from_Pt_to_its_4_nearest_As_Å": [2.416, 2.424, 2.432]}, "charge_0": {"change_in_formation_energy_meV": [-2, 0, 2], "mean_distance_from_Pt_to_its_4_nearest_As_Å": [2.435, 2.443, 2.452]}, "charge_-1": {"change_in_formation_energy_meV": [-4, 0, 3], "mean_distance_from_Pt_to_its_4_nearest_As_Å": [2.43, 2.439, 2.447]}, "(+1/0)_above_the_valence_band_eV": [0.204, 0.198, 0.193], "(0/-1)_above_the_valence_band_eV": [0.703, 0.705, 0.705]}, "biaxial_strain_on_(0 0 1)_unless_another_is_named": {"strain_%": [-2.0, -1.0, 0.0, 1.0, 2.0], "stress_GPa": [-2.67, -1.29, 0.0, 1.2, 2.32], "volume_change_per_unit_strain": 1.15, "band_gap_eV": [1.392, 1.342, 1.285, 1.114, 0.947], "rise_of_the_valence_top_beyond_its_mean_slope_meV": [82, 39, 0, 72, 141], "what_spin–orbit_coupling_would_add_to_that_rise_meV": [1, 1, 0, -29, -48], "charge_+1": {"plane": ["(0 1 0)", "(0 1 0)", null, "(0 0 1)", "(0 0 1)"], "change_in_formation_energy_meV": [-207, -97, 0, 14, 22], "the_same_at_the_conduction_band_meV": [-99, -40, 0, -157, -316], "mean_distance_from_Pt_to_its_4_nearest_As_Å": [2.411, 2.417, 2.424, 2.43, 2.435]}, "charge_0": {"change_in_formation_energy_meV": [-10, -3, 0, 0, -3], "mean_distance_from_Pt_to_its_4_nearest_As_Å": [2.43, 2.437, 2.443, 2.45, 2.457]}, "charge_-1": {"plane": ["(0 0 1)", "(0 0 1)", null, "(1 0 0)", "(1 0 0)"], "change_in_formation_energy_meV": [-177, -74, 0, -109, -214], "mean_distance_from_Pt_to_its_4_nearest_As_Å": [2.424, 2.432, 2.439, 2.445, 2.452]}, "(+1/0)_above_the_valence_band_eV": [0.395, 0.292, 0.198, 0.184, 0.173], "(0/-1)_above_the_valence_band_eV": [0.539, 0.634, 0.705, 0.596, 0.493]}, "uniaxial_stress_along_[1 1 0]_unless_another_is_named": {"strain_%": [-1.0, 0.0, 1.0], "stress_GPa": [-1.25, 0.0, 1.19], "volume_change_per_unit_strain": 0.56, "band_gap_eV": [1.27, 1.285, 1.2], "rise_of_the_valence_top_beyond_its_mean_slope_meV": [59, 0, 34], "what_spin–orbit_coupling_would_add_to_that_rise_meV": [-24, 0, -7], "charge_+1": {"direction": ["[1 0 -1]", null, "[1 1 0]"], "change_in_formation_energy_meV": [-7, 0, -47], "the_same_at_the_conduction_band_meV": [-22, 0, -132], "mean_distance_from_Pt_to_its_4_nearest_As_Å": [2.421, 2.424, 2.426]}, "charge_0": {"change_in_formation_energy_meV": [-2, 0, 0], "mean_distance_from_Pt_to_its_4_nearest_As_Å": [2.44, 2.443, 2.447]}, "charge_-1": {"direction": ["[0 1 1]", null, "[0 1 -1]"], "change_in_formation_energy_meV": [-82, 0, -90], "mean_distance_from_Pt_to_its_4_nearest_As_Å": [2.436, 2.439, 2.442]}, "(+1/0)_above_the_valence_band_eV": [0.204, 0.198, 0.245], "(0/-1)_above_the_valence_band_eV": [0.625, 0.705, 0.615]}}, "run_times": ["r²SCAN relaxation and search for lower states of the perfect supercell, in the DFT code (256 atoms): 332 s on 32 vCPUs (AMD EPYC).", "r²SCAN relaxation, in the DFT code, 6 runs (256 atoms): 317 to 2,421 s each on 32 vCPUs (AMD EPYC 9755, Intel Xeon 6975P-C).", "HSE06 relaxation and search for lower states of the perfect supercell, in the DFT code (256 atoms): 90 s on one H200.", "HSE06 relaxation, in the DFT code, 6 runs (256 atoms): 26 to 82 s each on one H100.", "HSE06 relaxation and search for lower states, in the DFT code, 4 runs (256 atoms): 89 to 236 s each on one H100.", "HSE06 relaxations and searches for lower states under strain of the perfect supercell, in the DFT code, 8 runs (256 atoms): 166 to 315 s each on one H200.", "HSE06 relaxations and searches for lower states under strain, in the DFT code, 3 runs (256 atoms): 705 to 1,170 s each on one H100.", "DD-r²SCAN relaxation and search for lower states of the perfect supercell, in the DFT code (256 atoms): 180 s on one H100.", "DD-r²SCAN relaxation and search for lower states, in the DFT code, 3 runs (256 atoms): 189 to 1,648 s each on one H100.", "r²SCAN relaxation and search for lower states, in the DFT code, 3 runs (256 atoms): 1,319 to 5,419 s each on 32 vCPUs (AMD EPYC 9755)."]}